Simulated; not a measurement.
{"material": "I4/m Ti₅Te₄(110) on P2/c InNbO₄(010)", "family": "metals on semiconductors and insulators", "design": {"substrate": "InNbO4", "film": "Ti5Te4", "fit": 1}, "method": "One abrupt interface between two stoichiometric slabs in vacuum, at 0 K, with the film strained to the substrate. Indices are on the axes of each space group's standard setting. Each crystal was relaxed beforehand in r²SCAN+rVV10 in VASP. The learned potential PET-MAD ranked its faces and endings, and with D3 chose the arrangement, and but for magnetic metals and some other magnets set the film's thinning and inner displacements and each slab's far face, which DFT holds as they are. r²SCAN+rVV10 in our DFT code (PAW, 480 eV, dipole correction) relaxed up to 6 Å on each side of the interface, and the same atoms of each slab alone, for up to three pairs of endings. The values are those of the pair with the highest work of separation less the cost of its two cuts, which is the potential's less what the bare slabs gain in DFT. Band edges are those of the unstrained bulk crystals in HSE06, plus any spin–orbit shift from r²SCAN in VASP, lined up by the atoms' potentials in each slab's middle, and followed to the interface along any field there.", "check_against_measurements": {"summary": "The barriers were compared with published measurements on 249 pairs, whatever face was measured and with a pair's two barriers related by its measured gap, and were 0.45 eV off for electrons and 0.53 for holes (root mean square), with the largest misses on wide gaps. Their differences between two substrates under one metal beat predicting none, though for electrons only narrowly without the gaps of over 5 eV, but those between two metals on one substrate didn't: they were 0.44 eV off against 0.38, though 70% of those measured at 0.2 eV or more had the right sign. The works were compared with those of 62 pairs, mostly from liquid drops on ceramics or glass and then raised by 28% (the median by which the solid metals' calculated surface energies exceed their liquids' measured surface tensions), and were 0.76 J/m² too high on average, most of all on nitrides, SiC and diamond, and their differences were worse than predicting none (1.04 against 0.54 J/m²). The dipole is unchecked. Where two metals' barriers were calculated to differ by 0.65 eV or more, the measured difference was typically a third of that, so a ranking of metals is the calculation's, and may not hold in real contacts. The 25 electron barriers that were calculated at 0.6 eV or less, with 1.5 eV or more for holes, were 0.5 eV too low on average. About a fifth of the library was added after this comparison: most of its magnets, ordered alloys and semimetals, every crystal of over 24 atoms, and those with Pr, Nd or a noble gas. Eleven electron barriers with those metals, seven of them Cr's, were then 0.77 eV off, or 0.43 without Cr on BN, which was 2.2 eV too low. Three more were stopped unfinished.", "properties": {"electron barrier": {"bar": "missed, with an error in a change of substrate of 0.63 eV, against a bar of 0.40 and 1.31 for predicting no change", "least_change_taken_as_resolved": "0.65 eV"}, "hole barrier": {"bar": "missed, with an error in a change of substrate of 0.80 eV, against a bar of 0.40 and 1.71 for predicting no change", "least_change_taken_as_resolved": "0.8 eV"}}, "failed": {"a barrier's change between two metals on one substrate": "an error of 0.44 eV, against a bar of 0.40 and 0.38 for predicting no change", "work of separation": "an error in a change of 1.04 J/m², against a bar of 0.45 and 0.54 for predicting no change"}}, "known_limit": "Against measurements of liquid metals on crystals with a gap, this method's works of separation did worse than predicting no change. They are those of ideal, clean faces, and can be many times the measured ones, above all on diamond, SiC and nitrides.", "warnings": ["Nothing tests how far the two crystals would react in time, or whether this interface could be grown. Other faces, endings or oxygen contents can give very different values."], "substrate": {"formula": "InNbO4", "space_group": "P2/c", "lattice_lengths_A": [4.849, 5.783, 5.146], "face": "(010)", "cells_in_the_ending": 1, "outer_planes_before_relaxing": "O₂, In at 0.4 Å, Nb at 1.2 Å, O₂ at 1.6 Å", "on_the_relaxed_bare_face": "each element's outermost atom lies at a depth of 0.0 Å for O, 0.6 Å for In and 1.1 Å for Nb", "hse06_gap_eV": 4.87, "r2scan_rvv10_gap_without_spin_orbit_coupling_eV": 3.82, "spin_orbit_coupling_included": true, "bare_ionisation_energy_eV": 8.01, "bare_electron_affinity_eV": 3.14}, "film": {"formula": "Ti5Te4", "space_group": "I4/m", "lattice_lengths_A": [10.152, 10.152, 3.738], "face": "(110)", "cells_in_the_ending": 1, "outer_planes_before_relaxing": "TiTe, Te at 0.8 Å, Ti at 2.0 Å, Ti at 2.4 Å", "on_the_relaxed_bare_face": "each element's outermost atom lies at a depth of 0.0 Å for Te and 0.5 Å for Ti", "note": "The lattice lengths are the unstrained crystal's, and the bare levels the strained film's.", "bare_work_function_eV": 3.68}, "fit": "3 cells of Ti₅Te₄(110) on 3 of InNbO₄(010), with [1-1-1] along [10-1], in 74.9 Å² and 198 atoms; the film is strained by −2.5% and −4.6% in the plane and +2.7% along its normal", "values": {"electron_barrier_eV": 0.71, "hole_barrier_eV": 4.16, "work_of_separation_J_per_m2": 1.12, "shortest_distance_across_A": 1.99, "interface_dipole_eV": -0.17}, "standard_errors": {}, "definitions": {"electron_barrier_eV": "The substrate's conduction edge less the Fermi level.", "hole_barrier_eV": "The Fermi level less the substrate's valence edge.", "work_of_separation_J_per_m2": "The energy to part the interface into two relaxed slabs, with the film still strained.", "shortest_distance_across_A": "The shortest distance between an atom of the substrate and one of the film.", "interface_dipole_eV": "How far joining raises the film's levels against the substrate's, from where a common vacuum level puts them."}, "search": ["the learned potential PET-MAD, with D3's dispersion, relaxed 32 placings, and has a work of separation of 1.25 J/m² for this one", "InNbO₄ ends, before relaxing and in one cell of its face, in O₂, In at 0.4 Å, Nb at 1.2 Å, O₂ at 1.6 Å", "Ti₅Te₄ ends, before relaxing and in one cell of its face, in TiTe, Te at 0.8 Å, Ti at 2.0 Å, Ti at 2.4 Å"], "other_endings": [], "bonding": "shortest distance across 1.99 Å (Ti–O, the film's atom first); contacts within 1.17 times their covalent radii and 0.7 Å of both atoms' shortest: Ti–O 5.3 per nm² at 1.99–2.13 Å, Te–In 1.3 per nm² at 2.83 Å", "structure": {"cell_A": [[4.941, 5.145, 0.0], [-9.606, 5.145, 0.0], [0.0, 0.0, 50.4]], "symbols": "O O In Nb O O O O Nb In O O O O In Nb O O O O Nb In O O O O In Nb O O O O Nb In O O O O In Nb O O O O Nb In O O O O In Nb O O O O Nb In O O O O In Nb O O O O Nb In O O O O In Nb O O O O Nb In O O O O In Nb O O O O Nb In O O O O In Nb O O O O Nb In O O O O In Nb O O O O Nb In O O O O In Nb O O O O Nb In O O O O In Nb O O O O Nb In O O Te Ti Te Ti Ti Ti Te Ti Te Te Ti Te Ti Ti Ti Te Ti Te Te Ti Te Ti Ti Ti Te Ti Te Te Ti Te Ti Ti Ti Te Ti Te Te Ti Te Ti Ti Ti Te Ti Te Te Ti Te Ti Ti Ti Te Ti Te", "substrate_atoms": 144, "positions_from_the_learned_potential_A": [[-3.46, 7.43, 7.07], [-1.17, 5.45, 7.07], [-4.78, 3.87, 7.66], [-2.31, 6.44, 8.16], [-8.25, 4.9, 8.73], [-1.22, 7.97, 8.73], [-1.27, 5.43, 9.87], [-3.35, 7.44, 9.87], [-7.2, 3.86, 10.36], [0.12, 6.43, 11.11], [-1.02, 8.22, 11.51], [-8.45, 4.65, 11.51], [-3.55, 7.21, 12.85], [-1.07, 5.65, 12.85], [-4.78, 3.86, 13.22], [-2.31, 6.43, 14.03], [-8.23, 4.83, 14.48], [-1.24, 8.03, 14.48], [-1.28, 5.46, 15.65], [-3.34, 7.4, 15.65], [-2.26, 9.0, 16.1], [0.11, 6.43, 16.9], [-1.02, 8.23, 17.28], [-8.45, 4.64, 17.28], [-3.55, 7.21, 18.64], [-1.07, 5.65, 18.64], [-4.78, 3.86, 19.01], [-2.31, 6.43, 19.81], [-8.23, 4.83, 20.26], [-1.24, 8.03, 20.26], [-1.28, 5.46, 21.43], [-3.34, 7.4, 21.43], [-2.26, 9.0, 21.88], [0.11, 6.43, 22.69], [-1.02, 8.23, 23.06], [-8.45, 4.64, 23.06], [-3.55, 7.22, 24.39], [-1.05, 5.66, 24.4], [-4.79, 3.84, 24.74], [-2.31, 6.42, 25.54], [-8.27, 4.87, 26.04], [-1.26, 8.07, 26.06], [-1.26, 5.48, 27.13], [-3.42, 7.4, 27.13], [-2.36, 8.97, 27.6], [0.12, 6.33, 28.45], [-1.45, 8.05, 28.98], [-8.61, 4.65, 28.8], [1.3, 2.28, 7.07], [-6.02, 5.45, 7.07], [-4.69, 9.01, 7.66], [-7.16, 6.44, 8.16], [1.45, 4.9, 8.73], [-6.07, 7.97, 8.73], [-6.12, 5.43, 9.87], [1.41, 2.29, 9.87], [2.49, 3.86, 10.36], [-4.73, 6.43, 11.11], [-5.87, 8.22, 11.51], [1.25, 4.65, 11.51], [1.2, 2.07, 12.85], [-5.92, 5.65, 12.85], [-4.69, 9.0, 13.22], [-7.16, 6.43, 14.03], [1.47, 4.83, 14.48], [-6.08, 8.03, 14.48], [-6.13, 5.46, 15.65], [1.42, 2.26, 15.65], [2.49, 3.86, 16.1], [-4.73, 6.43, 16.9], [-5.87, 8.23, 17.28], [1.25, 4.64, 17.28], [1.2, 2.07, 18.64], [-5.92, 5.65, 18.64], [-4.69, 9.0, 19.01], [-7.16, 6.43, 19.81], [1.47, 4.83, 20.26], [-6.08, 8.03, 20.26], [-6.13, 5.46, 21.43], [1.42, 2.26, 21.43], [2.49, 3.86, 21.88], [-4.73, 6.43, 22.69], [-5.87, 8.23, 23.06], [1.25, 4.64, 23.06], [1.22, 2.08, 24.47], [-5.92, 5.65, 24.45], [-4.69, 9.01, 24.73], [-7.14, 6.43, 25.59], [1.48, 4.79, 26.16], [-6.0, 8.0, 26.09], [-6.18, 5.41, 27.29], [1.54, 2.29, 27.32], [2.65, 3.85, 27.68], [-4.73, 6.38, 28.38], [-5.69, 8.16, 28.97], [1.8, 4.72, 29.12], [-3.55, 2.28, 7.07], [3.68, 5.45, 7.07], [0.06, 3.87, 7.66], [-2.41, 1.29, 8.16], [-3.4, 4.9, 8.73], [-1.32, 2.83, 8.73], [3.58, 5.43, 9.87], [-3.44, 2.29, 9.87], [-2.35, 3.86, 10.36], [0.02, 1.29, 11.11], [-1.11, 3.07, 11.51], [-3.6, 4.65, 11.51], [-3.64, 2.07, 12.85], [3.78, 5.65, 12.85], [0.07, 3.86, 13.22], [2.54, 6.43, 14.03], [-3.38, 4.83, 14.48], [-1.33, 2.89, 14.48], [3.57, 5.46, 15.65], [-3.43, 2.26, 15.65], [-2.36, 3.86, 16.1], [0.02, 1.29, 16.9], [-1.11, 3.08, 17.28], [-3.6, 4.64, 17.28], [-3.64, 2.07, 18.64], [3.78, 5.65, 18.64], [0.07, 3.86, 19.01], [2.54, 6.43, 19.81], [-3.38, 4.83, 20.26], [-1.33, 2.89, 20.26], [3.57, 5.46, 21.43], [-3.43, 2.26, 21.43], [-2.36, 3.86, 21.88], [0.02, 1.29, 22.69], [-1.11, 3.08, 23.06], [-3.6, 4.64, 23.06], [-3.68, 2.04, 24.45], [3.76, 5.64, 24.42], [0.09, 3.88, 24.77], [2.53, 6.43, 25.59], [-3.4, 4.83, 25.98], [-1.31, 2.86, 26.0], [3.65, 5.45, 27.17], [-3.42, 2.24, 27.24], [-2.37, 3.89, 27.61], [-0.01, 1.42, 28.31], [-1.08, 3.17, 28.72], [-3.5, 4.8, 28.78], [1.37, 4.7, 43.33], [3.89, 5.54, 42.84], [-1.71, 2.99, 42.53], [-0.51, 5.05, 41.25], [-4.29, 9.49, 40.79], [-0.21, 1.93, 40.43], [0.99, 4.01, 39.17], [0.3, 6.54, 38.47], [-2.07, 2.32, 38.37], [-0.24, 5.55, 35.95], [2.33, 6.47, 35.85], [-0.09, 2.14, 35.18], [1.11, 4.24, 33.92], [3.74, 5.19, 33.55], [-1.82, 2.75, 33.15], [-0.66, 4.87, 31.88], [1.69, 5.64, 30.88], [-0.54, 1.34, 31.13], [-1.84, 6.41, 43.33], [0.69, 7.26, 42.84], [-4.91, 4.7, 42.53], [-3.71, 6.76, 41.25], [2.11, 6.06, 40.79], [-3.41, 3.64, 40.43], [-2.21, 5.73, 39.17], [-2.9, 8.26, 38.47], [-5.27, 4.04, 38.37], [-3.44, 7.27, 35.95], [-0.87, 8.19, 35.85], [-3.3, 3.86, 35.18], [-2.13, 5.98, 33.9], [0.49, 6.95, 33.53], [-4.97, 4.56, 33.12], [-3.76, 6.69, 31.71], [-1.18, 7.41, 30.85], [-3.63, 3.17, 31.17], [-5.04, 8.13, 43.33], [-2.51, 8.97, 42.84], [-8.11, 6.42, 42.53], [2.69, 3.33, 41.25], [-1.09, 7.78, 40.79], [-6.61, 5.36, 40.43], [-5.41, 7.44, 39.17], [3.51, 4.83, 38.47], [-8.47, 5.75, 38.37], [2.96, 3.84, 35.95], [-4.07, 9.91, 35.85], [-6.49, 5.58, 35.17], [-5.26, 7.66, 33.88], [-2.66, 8.67, 33.51], [-8.21, 6.23, 33.13], [2.61, 3.21, 31.84], [-4.53, 9.05, 30.51], [-6.85, 4.92, 31.14]], "relaxed_positions_A": [[-3.46, 7.43, 7.07], [-1.17, 5.45, 7.07], [-4.78, 3.87, 7.66], [-2.31, 6.44, 8.16], [-8.25, 4.9, 8.73], [-1.22, 7.97, 8.73], [-1.27, 5.43, 9.87], [-3.35, 7.44, 9.87], [-7.2, 3.86, 10.36], [0.12, 6.43, 11.11], [-1.02, 8.22, 11.51], [-8.45, 4.65, 11.51], [-3.55, 7.21, 12.85], [-1.07, 5.65, 12.85], [-4.78, 3.86, 13.22], [-2.31, 6.43, 14.03], [-8.23, 4.83, 14.48], [-1.24, 8.03, 14.48], [-1.28, 5.46, 15.65], [-3.34, 7.4, 15.65], [-2.26, 9.0, 16.1], [0.11, 6.43, 16.9], [-1.02, 8.23, 17.28], [-8.45, 4.64, 17.28], [-3.55, 7.21, 18.64], [-1.07, 5.65, 18.64], [-4.78, 3.86, 19.01], [-2.31, 6.43, 19.81], [-8.23, 4.83, 20.26], [-1.24, 8.03, 20.26], [-1.28, 5.46, 21.43], [-3.34, 7.4, 21.43], [-2.26, 9.0, 21.88], [0.11, 6.43, 22.69], [-1.02, 8.23, 23.06], [-8.45, 4.64, 23.06], [-3.55, 7.23, 24.38], [-1.06, 5.65, 24.38], [-4.79, 3.84, 24.78], [-2.31, 6.42, 25.56], [-8.27, 4.88, 26.04], [-1.25, 8.05, 26.06], [-1.26, 5.48, 27.12], [-3.41, 7.4, 27.13], [-2.34, 8.97, 27.63], [0.1, 6.34, 28.48], [-1.41, 8.07, 28.99], [-8.58, 4.6, 28.81], [1.3, 2.28, 7.07], [-6.02, 5.45, 7.07], [-4.69, 9.01, 7.66], [-7.16, 6.44, 8.16], [1.45, 4.9, 8.73], [-6.07, 7.97, 8.73], [-6.12, 5.43, 9.87], [1.41, 2.29, 9.87], [2.49, 3.86, 10.36], [-4.73, 6.43, 11.11], [-5.87, 8.22, 11.51], [1.25, 4.65, 11.51], [1.2, 2.07, 12.85], [-5.92, 5.65, 12.85], [-4.69, 9.0, 13.22], [-7.16, 6.43, 14.03], [1.47, 4.83, 14.48], [-6.08, 8.03, 14.48], [-6.13, 5.46, 15.65], [1.42, 2.26, 15.65], [2.49, 3.86, 16.1], [-4.73, 6.43, 16.9], [-5.87, 8.23, 17.28], [1.25, 4.64, 17.28], [1.2, 2.07, 18.64], [-5.92, 5.65, 18.64], [-4.69, 9.0, 19.01], [-7.16, 6.43, 19.81], [1.47, 4.83, 20.26], [-6.08, 8.03, 20.26], [-6.13, 5.46, 21.43], [1.42, 2.26, 21.43], [2.49, 3.86, 21.88], [-4.73, 6.43, 22.69], [-5.87, 8.23, 23.06], [1.25, 4.64, 23.06], [1.22, 2.09, 24.45], [-5.92, 5.64, 24.42], [-4.68, 9.0, 24.78], [-7.14, 6.43, 25.6], [1.47, 4.82, 26.14], [-6.01, 7.99, 26.08], [-6.16, 5.42, 27.27], [1.51, 2.29, 27.3], [2.63, 3.85, 27.69], [-4.74, 6.41, 28.43], [-5.72, 8.22, 28.98], [1.76, 4.71, 29.11], [-3.55, 2.28, 7.07], [3.68, 5.45, 7.07], [0.06, 3.87, 7.66], [-2.41, 1.29, 8.16], [-3.4, 4.9, 8.73], [-1.32, 2.83, 8.73], [3.58, 5.43, 9.87], [-3.44, 2.29, 9.87], [-2.35, 3.86, 10.36], [0.02, 1.29, 11.11], [-1.11, 3.07, 11.51], [-3.6, 4.65, 11.51], [-3.64, 2.07, 12.85], [3.78, 5.65, 12.85], [0.07, 3.86, 13.22], [2.54, 6.43, 14.03], [-3.38, 4.83, 14.48], [-1.33, 2.89, 14.48], [3.57, 5.46, 15.65], [-3.43, 2.26, 15.65], [-2.36, 3.86, 16.1], [0.02, 1.29, 16.9], [-1.11, 3.08, 17.28], [-3.6, 4.64, 17.28], [-3.64, 2.07, 18.64], [3.78, 5.65, 18.64], [0.07, 3.86, 19.01], [2.54, 6.43, 19.81], [-3.38, 4.83, 20.26], [-1.33, 2.89, 20.26], [3.57, 5.46, 21.43], [-3.43, 2.26, 21.43], [-2.36, 3.86, 21.88], [0.02, 1.29, 22.69], [-1.11, 3.08, 23.06], [-3.6, 4.64, 23.06], [-3.66, 2.05, 24.42], [3.76, 5.63, 24.4], [0.08, 3.89, 24.81], [2.53, 6.43, 25.6], [-3.38, 4.84, 25.97], [-1.32, 2.86, 25.99], [3.65, 5.45, 27.16], [-3.43, 2.24, 27.24], [-2.38, 3.88, 27.63], [0.0, 1.39, 28.35], [-1.06, 3.2, 28.71], [-3.52, 4.79, 28.77], [1.37, 4.7, 43.37], [3.9, 5.55, 42.88], [-1.7, 2.99, 42.58], [-0.51, 5.05, 41.3], [-4.29, 9.5, 40.84], [-0.2, 1.93, 40.47], [1.0, 4.02, 39.21], [0.31, 6.55, 38.51], [-2.06, 2.32, 38.41], [-0.23, 5.56, 35.99], [2.34, 6.48, 35.89], [-0.08, 2.13, 35.2], [1.13, 4.23, 33.94], [3.71, 5.19, 33.56], [-1.81, 2.74, 33.15], [-0.66, 4.86, 31.9], [1.66, 5.62, 30.87], [-0.57, 1.29, 31.13], [-1.83, 6.42, 43.37], [0.7, 7.26, 42.88], [-4.9, 4.71, 42.58], [-3.71, 6.77, 41.3], [2.12, 6.07, 40.84], [-3.41, 3.65, 40.47], [-2.21, 5.73, 39.21], [-2.89, 8.26, 38.51], [-5.26, 4.04, 38.41], [-3.43, 7.27, 35.99], [-0.87, 8.19, 35.89], [-3.29, 3.85, 35.19], [-2.12, 5.98, 33.94], [0.48, 6.94, 33.53], [-4.98, 4.54, 33.12], [-3.76, 6.65, 31.75], [-1.2, 7.37, 30.91], [-3.62, 3.13, 31.17], [-5.03, 8.13, 43.37], [-2.5, 8.98, 42.88], [-8.1, 6.42, 42.58], [2.7, 3.34, 41.3], [-1.09, 7.78, 40.84], [-6.61, 5.36, 40.47], [-5.41, 7.45, 39.21], [3.51, 4.83, 38.51], [-8.46, 5.76, 38.41], [2.97, 3.84, 35.99], [-4.07, 9.91, 35.89], [-6.49, 5.58, 35.17], [-5.24, 7.69, 33.9], [-2.64, 8.64, 33.5], [-8.24, 6.21, 33.12], [2.61, 3.2, 31.86], [-4.54, 8.99, 30.57], [-6.85, 4.9, 31.16]], "largest_force_eV_per_A": 0.058}, "run_times": ["structure search with the learned potential PET-MAD and D3 (198 atoms): 522 s on 16 vCPUs (AMD EPYC).", "r²SCAN+rVV10 potentials and edges of a bulk crystal in our DFT code (12 atoms): 7 s on 16 vCPUs (AMD EPYC).", "HSE06 band edges of a bulk crystal in our DFT code (12 atoms): 10 s on 16 vCPUs (AMD EPYC).", "r²SCAN+rVV10 relaxation of a slab in our DFT code, 3 runs (54 to 198 atoms): 40 to 522 s each on 16 vCPUs (Intel Xeon).", "r²SCAN+rVV10 single point of a slab in our DFT code (198 atoms): 298 s on 60 vCPUs (AMD EPYC).", "r²SCAN+rVV10 single point of a slab in our DFT code, 2 runs (54 to 144 atoms): 93 to 381 s each on 16 vCPUs (Intel Xeon)."]}